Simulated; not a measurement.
{"material": "Immm CsO(010) on I4/m CsAgO(110)", "family": "junctions of semiconductors and insulators", "design": {"substrate": "CsAgO", "film": "CsO", "fit": 1}, "method": "One abrupt interface between two stoichiometric slabs in vacuum, at 0 K, with the film strained to the substrate. Indices are on the axes of each space group's standard setting. Each crystal was relaxed beforehand in r²SCAN+rVV10 in VASP. The learned potential PET-MAD ranked its faces and endings, and with D3 chose the arrangement, and but for magnetic metals and some other magnets set the film's thinning and inner displacements and each slab's far face, which DFT holds as they are. r²SCAN+rVV10 in our DFT code (PAW, 480 eV, dipole correction) relaxed up to 6 Å on each side of the interface, and the same atoms of each slab alone, for up to three pairs of endings. The values are those of the pair with the highest work of separation less the cost of its two cuts, which is the potential's less what the bare slabs gain in DFT. Band edges are those of the unstrained bulk crystals in HSE06, plus any spin–orbit shift from r²SCAN in VASP, lined up by the atoms' potentials in each slab's middle, and followed to the interface along any field there.", "check_against_measurements": {"summary": "The valence offsets were compared with published measurements on 103 pairs, whatever face was measured, and the conduction offsets on 40, many of them derived from measured gaps. They were 0.91 and 0.93 eV off (root mean square). Half of the valence offsets were within 0.38 eV, but 19 missed by over 1 eV, and the worst by 3.9 eV. Sorted afterwards, those with a face that is said to be made neutral by a partly filled plane, or with a warning of a field, did no better than predicting no change, and those with a gap of over 6 eV were about 1.2 eV off. The work and the dipole are unchecked. About a fifth of the library was added after this comparison: most of its magnets, ordered alloys and semimetals, every crystal of over 24 atoms, and those with Pr, Nd or a noble gas.", "properties": {"valence offset": {"bar": "missed, with a mean error in a change of 0.92 eV, against a bar of 0.35 and 1.76 for predicting no change", "least_change_taken_as_resolved": "0.95 eV"}, "conduction offset": {"bar": "missed, with a mean error in a change of 0.70 eV, against a bar of 0.35 and 1.42 for predicting no change", "least_change_taken_as_resolved": "0.95 eV"}}}, "known_limit": "Our DFT code often warns that a k-mesh, which is shifted off Γ, lacks the crystal's symmetry. For 107 bulk crystals with that warning, the HSE06 gaps were within 0.1 eV of VASP's. Its effect on the slabs is untested.", "warnings": ["Nothing tests how far the two crystals would react in time, or whether this interface could be grown. Other faces, endings or oxygen contents can give very different values."], "substrate": {"formula": "CsAgO", "space_group": "I4/m", "lattice_lengths_A": [10.12, 10.12, 6.149], "face": "(110)", "cells_in_the_ending": 1, "outer_planes_before_relaxing": "Cs₂AgO₂, Ag₂ at 2.2 Å", "on_the_relaxed_bare_face": "each element's outermost atom lies at a depth of 0.0 Å for Cs, 0.3 Å for Ag and 0.3 Å for O", "hse06_gap_eV": 2.73, "r2scan_rvv10_gap_without_spin_orbit_coupling_eV": 1.8, "spin_orbit_coupling_included": true, "bare_ionisation_energy_eV": 3.79, "bare_electron_affinity_eV": 1.06}, "film": {"formula": "CsO", "space_group": "Immm", "lattice_lengths_A": [4.281, 6.384, 7.485], "face": "(010)", "cells_in_the_ending": 1, "outer_planes_before_relaxing": "O, Cs₂ at 0.8 Å, O at 1.5 Å", "on_the_relaxed_bare_face": "each element's outermost atom lies at a depth of 0.0 Å for O and 0.6 Å for Cs", "note": "The lattice lengths are the unstrained crystal's, and the bare levels the strained film's.", "hse06_gap_eV": 3.23, "r2scan_rvv10_gap_without_spin_orbit_coupling_eV": 2.08, "spin_orbit_coupling_included": true, "bare_ionisation_energy_eV": 3.14, "bare_electron_affinity_eV": -0.09}, "fit": "4 cells of CsO(010) on 3 of CsAgO(110), with [001] along [1-1-1], in 132.0 Å² and 204 atoms; the film is strained by +4.5% and −1.4% in the plane and −0.6% along its normal", "values": {"valence_offset_eV": 1.2, "conduction_offset_eV": 1.69, "work_of_separation_J_per_m2": 0.33, "shortest_distance_across_A": 2.71, "interface_dipole_eV": 0.54, "alignment": "staggered (type II), with the lower conduction edge in CsAgO and the higher valence edge in CsO"}, "standard_errors": {}, "definitions": {"valence_offset_eV": "The film's valence edge less the substrate's.", "conduction_offset_eV": "The film's conduction edge less the substrate's.", "work_of_separation_J_per_m2": "The energy to part the interface into two relaxed slabs, with the film still strained.", "shortest_distance_across_A": "The shortest distance between an atom of the substrate and one of the film.", "interface_dipole_eV": "How far joining raises the film's levels against the substrate's, from where a common vacuum level puts them."}, "search": ["the learned potential PET-MAD, with D3's dispersion, relaxed 32 placings, and has a work of separation of 0.31 J/m² for this one", "CsAgO ends, before relaxing and in one cell of its face, in Cs₂AgO₂, Ag₂ at 2.2 Å", "CsO ends, before relaxing and in one cell of its face, in O, Cs₂ at 0.8 Å, O at 1.5 Å"], "other_endings": [], "bonding": "shortest distance across 2.71 Å (O–Cs, the film's atom first); contacts within 1.17 times their covalent radii and 0.7 Å of both atoms' shortest: O–Cs 2.3 per nm² at 2.71–2.87 Å, Cs–O 3.0 per nm² at 3.16–3.58 Å, Cs–Ag 1.5 per nm² at 3.52–3.54 Å, Cs–Cs 3.0 per nm² at 3.66–4.30 Å", "structure": {"cell_A": [[-3.075, 7.156, 0.0], [-15.373, -7.156, 0.0], [0.0, 0.0, 51.84]], "symbols": "Cs Cs O Ag O Ag Ag O Ag O Cs Cs Cs Cs O Ag O Ag Ag O Ag O Cs Cs Cs Cs O Ag O Ag Ag O Ag O Cs Cs Cs Cs O Ag O Ag Ag O Ag O Cs Cs Cs Cs O Ag O Ag Ag O Ag O Cs Cs Cs Cs O Ag O Ag Ag O Ag O Cs Cs Cs Cs O Ag O Ag Ag O Ag O Cs Cs Cs Cs O Ag O Ag Ag O Ag O Cs Cs Cs Cs O Ag O Ag Ag O Ag O Cs Cs O Cs Cs O O Cs Cs O O Cs Cs O O Cs Cs O O Cs Cs O O Cs Cs O O Cs Cs O O Cs Cs O O Cs Cs O O Cs Cs O O Cs Cs O O Cs Cs O O Cs Cs O O Cs Cs O O Cs Cs O O Cs Cs O O Cs Cs O O Cs Cs O O Cs Cs O O Cs Cs O O Cs Cs O O Cs Cs O O Cs Cs O O Cs Cs O", "substrate_atoms": 108, "positions_from_the_learned_potential_A": [[-6.15, 2.29, 6.54], [-6.14, -2.27, 6.55], [-9.23, 2.06, 6.92], [-3.07, 0.01, 6.9], [-6.14, 5.11, 6.92], [-9.22, 2.07, 8.96], [-6.15, 5.1, 8.97], [-9.22, 2.05, 11.0], [-9.22, 0.01, 11.01], [-6.15, 5.12, 11.02], [-6.15, 2.17, 11.12], [-6.15, -2.16, 11.13], [-9.22, 2.16, 13.95], [-6.15, 4.99, 13.96], [-6.15, 2.04, 14.07], [-6.15, -0.01, 14.07], [-6.15, -2.05, 14.08], [-6.15, 2.05, 16.11], [-6.15, -2.05, 16.13], [-6.15, 2.05, 18.16], [-6.15, 0.01, 18.17], [-6.15, -2.04, 18.17], [-9.22, 2.17, 18.28], [-6.15, 5.0, 18.29], [-6.15, 2.16, 21.11], [-6.15, -2.17, 21.12], [-9.23, 2.0, 21.23], [-3.07, 0.04, 21.26], [-6.15, 5.15, 21.26], [-9.2, 1.95, 23.27], [-6.17, 5.23, 23.3], [-9.16, 1.89, 25.32], [-9.18, -0.15, 25.35], [-6.23, 5.31, 25.35], [-6.24, 2.44, 25.53], [-6.11, -2.37, 25.34], [-15.37, -4.86, 6.54], [-3.07, 4.88, 6.55], [-3.08, 2.06, 6.92], [-15.37, 0.01, 6.9], [-15.37, -2.05, 6.92], [-3.07, 2.07, 8.96], [-15.37, -2.05, 8.97], [-3.07, 2.05, 11.0], [-3.07, 0.01, 11.01], [-15.37, -2.04, 11.02], [-15.37, -4.99, 11.12], [-3.07, 5.0, 11.13], [-3.07, 2.16, 13.95], [-15.37, -2.17, 13.96], [-15.37, -5.12, 14.07], [-3.07, 7.15, 14.07], [-3.07, 5.1, 14.08], [-15.37, -5.11, 16.11], [-3.07, 5.11, 16.13], [-15.37, -5.1, 18.16], [-15.37, -7.15, 18.17], [-3.07, 5.12, 18.17], [-3.07, 2.17, 18.28], [-15.37, -2.16, 18.29], [-15.37, -5.0, 21.11], [-3.07, 4.99, 21.12], [-3.09, 2.09, 21.3], [-15.37, -0.0, 21.3], [-15.37, -2.05, 21.32], [-3.13, 2.15, 23.35], [-15.37, -2.03, 23.37], [-3.15, 2.23, 25.42], [-3.19, 0.19, 25.39], [-15.35, -2.09, 25.43], [-15.45, -4.94, 25.3], [-3.13, 5.12, 25.39], [-12.29, 2.29, 6.54], [-12.29, -2.27, 6.55], [-12.3, -5.09, 6.92], [-9.22, 0.01, 6.9], [-9.22, -2.05, 6.92], [-12.3, -5.08, 8.96], [-9.22, -2.05, 8.97], [-12.3, -5.1, 11.0], [-15.37, 0.01, 11.01], [-9.22, -2.04, 11.02], [-12.3, 2.17, 11.12], [-12.3, -2.16, 11.13], [-12.3, -5.0, 13.95], [-9.22, -2.17, 13.96], [-12.3, 2.04, 14.07], [-12.3, -0.01, 14.07], [-12.3, -2.05, 14.08], [-12.3, 2.05, 16.11], [-12.3, -2.05, 16.13], [-12.3, 2.05, 18.16], [-12.3, 0.01, 18.17], [-12.3, -2.04, 18.17], [-12.3, -4.99, 18.28], [-9.22, -2.16, 18.29], [-12.3, 2.16, 21.11], [-12.3, -2.17, 21.12], [-12.3, -5.12, 21.34], [-9.22, -0.05, 21.24], [-9.22, -2.09, 21.27], [-12.32, -5.15, 23.39], [-9.21, -2.14, 23.32], [-12.39, -5.11, 25.46], [-15.39, -0.02, 25.52], [-9.21, -2.2, 25.38], [-12.16, 2.08, 25.57], [-12.29, -2.3, 25.35], [-11.29, -2.77, 45.3], [-13.97, -2.01, 44.78], [-12.46, -5.33, 44.78], [-11.29, -2.78, 43.8], [-14.75, -0.09, 42.31], [-10.53, -4.64, 41.54], [-12.05, -0.91, 41.54], [-14.75, -0.1, 40.8], [-11.29, -2.78, 39.14], [-13.98, -1.93, 38.38], [-12.44, -5.42, 38.38], [-11.29, -2.78, 37.63], [-14.75, -0.1, 35.96], [-10.52, -4.61, 35.21], [-12.06, -0.95, 35.21], [-14.75, -0.1, 34.45], [-11.35, -2.67, 32.81], [-14.08, -1.97, 32.01], [-12.42, -5.35, 32.11], [-11.34, -2.69, 31.31], [-14.77, -0.02, 29.87], [-10.85, -4.48, 28.81], [-12.1, -0.66, 28.92], [-14.72, 0.02, 28.37], [-15.14, -4.56, 45.3], [-2.44, 3.35, 44.78], [-0.93, 0.04, 44.78], [-15.13, -4.57, 43.8], [-3.22, 5.27, 42.31], [-14.37, -6.42, 41.54], [-15.9, -2.7, 41.54], [-3.22, 5.27, 40.8], [-15.13, -4.57, 39.14], [-2.45, 3.44, 38.38], [-0.91, -0.05, 38.38], [-15.13, -4.57, 37.63], [-3.22, 5.27, 35.96], [-14.36, -6.4, 35.21], [-15.9, -2.74, 35.21], [-3.22, 5.27, 34.45], [-15.16, -4.61, 32.77], [-2.44, 3.42, 31.95], [-0.93, -0.05, 31.97], [-15.11, -4.63, 31.27], [-3.16, 5.28, 29.64], [-14.33, -6.41, 28.84], [-15.82, -2.53, 28.5], [-3.18, 5.35, 28.15], [-3.61, 0.8, 45.3], [-6.28, 1.56, 44.78], [-4.78, -1.75, 44.78], [-3.6, 0.8, 43.8], [-7.06, 3.48, 42.31], [-2.84, -1.06, 41.54], [-4.37, 2.66, 41.54], [-7.06, 3.48, 40.8], [-3.6, 0.8, 39.14], [-6.29, 1.65, 38.38], [-4.75, -1.84, 38.38], [-3.6, 0.8, 37.63], [-7.06, 3.48, 35.96], [-2.83, -1.03, 35.21], [-4.37, 2.63, 35.21], [-7.06, 3.48, 34.45], [-3.62, 0.83, 32.74], [-6.33, 1.63, 31.92], [-4.71, -1.79, 32.01], [-3.62, 0.82, 31.23], [-7.11, 3.41, 29.66], [-2.88, -1.22, 28.58], [-4.24, 2.69, 28.67], [-7.11, 3.42, 28.16], [-7.45, -0.99, 45.3], [-10.12, -0.22, 44.78], [-8.62, -3.54, 44.78], [-7.45, -0.99, 43.8], [-10.91, 1.7, 42.31], [-6.69, -2.85, 41.54], [-8.21, 0.87, 41.54], [-10.9, 1.69, 40.8], [-7.45, -0.99, 39.14], [-10.14, -0.14, 38.38], [-8.6, -3.63, 38.38], [-7.45, -0.99, 37.63], [-10.9, 1.69, 35.96], [-6.68, -2.82, 35.21], [-8.21, 0.84, 35.21], [-10.9, 1.69, 34.45], [-7.45, -0.98, 32.8], [-10.12, -0.1, 32.02], [-8.67, -3.58, 32.1], [-7.45, -1.04, 31.3], [-11.13, 1.89, 29.78], [-6.78, -2.76, 28.96], [-8.53, 1.04, 28.56], [-11.22, 1.97, 28.3]], "relaxed_positions_A": [[-6.15, 2.29, 6.54], [-6.14, -2.27, 6.55], [-9.23, 2.06, 6.92], [-3.07, 0.01, 6.9], [-6.14, 5.11, 6.92], [-9.22, 2.07, 8.96], [-6.15, 5.1, 8.97], [-9.22, 2.05, 11.0], [-9.22, 0.01, 11.01], [-6.15, 5.12, 11.02], [-6.15, 2.17, 11.12], [-6.15, -2.16, 11.13], [-9.22, 2.16, 13.95], [-6.15, 4.99, 13.96], [-6.15, 2.04, 14.07], [-6.15, -0.01, 14.07], [-6.15, -2.05, 14.08], [-6.15, 2.05, 16.11], [-6.15, -2.05, 16.13], [-6.15, 2.05, 18.16], [-6.15, 0.01, 18.17], [-6.15, -2.04, 18.17], [-9.22, 2.17, 18.28], [-6.15, 5.0, 18.29], [-6.15, 2.16, 21.11], [-6.15, -2.17, 21.12], [-9.22, 2.0, 21.2], [-3.07, 0.04, 21.23], [-6.15, 5.15, 21.23], [-9.18, 1.94, 23.24], [-6.18, 5.23, 23.28], [-9.14, 1.89, 25.28], [-9.16, -0.15, 25.32], [-6.24, 5.31, 25.32], [-6.22, 2.47, 25.57], [-6.1, -2.4, 25.4], [-15.37, -4.86, 6.54], [-3.07, 4.88, 6.55], [-3.08, 2.06, 6.92], [-15.37, 0.01, 6.9], [-15.37, -2.05, 6.92], [-3.07, 2.07, 8.96], [-15.37, -2.05, 8.97], [-3.07, 2.05, 11.0], [-3.07, 0.01, 11.01], [-15.37, -2.04, 11.02], [-15.37, -4.99, 11.12], [-3.07, 5.0, 11.13], [-3.07, 2.16, 13.95], [-15.37, -2.17, 13.96], [-15.37, -5.12, 14.07], [-3.07, 7.15, 14.07], [-3.07, 5.1, 14.08], [-15.37, -5.11, 16.11], [-3.07, 5.11, 16.13], [-15.37, -5.1, 18.16], [-15.37, -7.15, 18.17], [-3.07, 5.12, 18.17], [-3.07, 2.17, 18.28], [-15.37, -2.16, 18.29], [-15.37, -5.0, 21.11], [-3.07, 4.99, 21.12], [-3.08, 2.09, 21.26], [-15.37, -0.0, 21.28], [-15.37, -2.05, 21.3], [-3.13, 2.14, 23.3], [-15.35, -2.02, 23.35], [-3.15, 2.22, 25.37], [-3.19, 0.19, 25.35], [-15.32, -2.09, 25.41], [-15.44, -4.93, 25.31], [-3.12, 5.11, 25.43], [-12.29, 2.29, 6.54], [-12.29, -2.27, 6.55], [-12.3, -5.09, 6.92], [-9.22, 0.01, 6.9], [-9.22, -2.05, 6.92], [-12.3, -5.08, 8.96], [-9.22, -2.05, 8.97], [-12.3, -5.1, 11.0], [-15.37, 0.01, 11.01], [-9.22, -2.04, 11.02], [-12.3, 2.17, 11.12], [-12.3, -2.16, 11.13], [-12.3, -5.0, 13.95], [-9.22, -2.17, 13.96], [-12.3, 2.04, 14.07], [-12.3, -0.01, 14.07], [-12.3, -2.05, 14.08], [-12.3, 2.05, 16.11], [-12.3, -2.05, 16.13], [-12.3, 2.05, 18.16], [-12.3, 0.01, 18.17], [-12.3, -2.04, 18.17], [-12.3, -4.99, 18.28], [-9.22, -2.16, 18.29], [-12.3, 2.16, 21.11], [-12.3, -2.17, 21.12], [-12.3, -5.12, 21.31], [-9.22, -0.05, 21.21], [-9.22, -2.09, 21.24], [-12.32, -5.16, 23.37], [-9.21, -2.14, 23.29], [-12.39, -5.11, 25.42], [-15.37, -0.02, 25.49], [-9.2, -2.19, 25.35], [-12.15, 2.08, 25.59], [-12.28, -2.3, 25.4], [-11.3, -2.8, 45.24], [-13.97, -2.04, 44.72], [-12.47, -5.35, 44.72], [-11.3, -2.8, 43.74], [-14.76, -0.12, 42.25], [-10.54, -4.66, 41.48], [-12.06, -0.94, 41.48], [-14.75, -0.12, 40.74], [-11.3, -2.8, 39.08], [-13.99, -1.95, 38.33], [-12.45, -5.44, 38.32], [-11.3, -2.8, 37.57], [-14.75, -0.12, 35.91], [-10.53, -4.63, 35.15], [-12.06, -0.97, 35.15], [-14.75, -0.12, 34.39], [-11.37, -2.66, 32.75], [-14.09, -1.96, 31.98], [-12.44, -5.37, 32.06], [-11.35, -2.71, 31.26], [-14.77, -0.0, 29.78], [-10.84, -4.47, 28.82], [-12.12, -0.65, 28.92], [-14.74, 0.05, 28.28], [-15.14, -4.58, 45.24], [-2.44, 3.33, 44.72], [-0.94, 0.02, 44.72], [-15.14, -4.59, 43.74], [-3.23, 5.25, 42.25], [-14.38, -6.45, 41.48], [-15.9, -2.73, 41.48], [-3.22, 5.25, 40.74], [-15.14, -4.59, 39.08], [-2.46, 3.42, 38.33], [-0.92, -0.08, 38.32], [-15.14, -4.59, 37.57], [-3.22, 5.25, 35.91], [-14.37, -6.42, 35.15], [-15.91, -2.76, 35.15], [-3.22, 5.25, 34.39], [-15.16, -4.6, 32.71], [-2.43, 3.44, 31.94], [-0.95, -0.07, 31.95], [-15.11, -4.66, 31.21], [-3.17, 5.28, 29.61], [-14.35, -6.4, 28.83], [-15.81, -2.51, 28.5], [-3.19, 5.31, 28.13], [-3.62, 0.78, 45.24], [-6.29, 1.54, 44.72], [-4.78, -1.77, 44.72], [-3.61, 0.78, 43.74], [-7.07, 3.46, 42.25], [-2.85, -1.08, 41.48], [-4.37, 2.64, 41.48], [-7.07, 3.46, 40.74], [-3.61, 0.78, 39.08], [-6.3, 1.63, 38.33], [-4.76, -1.86, 38.32], [-3.61, 0.78, 37.57], [-7.07, 3.46, 35.91], [-2.84, -1.06, 35.15], [-4.38, 2.61, 35.15], [-7.07, 3.46, 34.39], [-3.63, 0.83, 32.67], [-6.35, 1.63, 31.91], [-4.72, -1.8, 31.99], [-3.63, 0.84, 31.17], [-7.12, 3.44, 29.63], [-2.87, -1.21, 28.59], [-4.25, 2.67, 28.75], [-7.1, 3.4, 28.14], [-7.46, -1.01, 45.24], [-10.13, -0.25, 44.72], [-8.63, -3.56, 44.72], [-7.46, -1.01, 43.74], [-10.91, 1.67, 42.25], [-6.69, -2.87, 41.48], [-8.22, 0.85, 41.48], [-10.91, 1.67, 40.74], [-7.45, -1.01, 39.08], [-10.14, -0.16, 38.33], [-8.6, -3.65, 38.32], [-7.45, -1.01, 37.57], [-10.91, 1.67, 35.91], [-6.68, -2.84, 35.15], [-8.22, 0.82, 35.15], [-10.91, 1.67, 34.39], [-7.46, -0.97, 32.75], [-10.13, -0.1, 32.0], [-8.69, -3.6, 32.07], [-7.45, -1.07, 31.26], [-11.13, 1.91, 29.72], [-6.78, -2.75, 28.97], [-8.53, 1.04, 28.58], [-11.22, 1.97, 28.24]], "largest_force_eV_per_A": 0.073}, "run_times": ["structure search with the learned potential PET-MAD and D3 (204 atoms): 330 s on 16 vCPUs (Intel Xeon).", "r²SCAN+rVV10 potentials and edges of a bulk crystal in our DFT code, 2 runs (4 to 12 atoms): 8 to 12 s each on 16 vCPUs (AMD EPYC).", "HSE06 band edges of a bulk crystal in our DFT code, 2 runs (4 to 12 atoms): 8 to 19 s each on 16 vCPUs (AMD EPYC).", "r²SCAN+rVV10 relaxation of a slab in our DFT code, 3 runs (96 to 204 atoms): 89 to 1,317 s each on 16 vCPUs (AMD EPYC, Intel Xeon).", "r²SCAN+rVV10 single point of a slab in our DFT code (204 atoms): 285 s on 60 vCPUs (Intel Xeon).", "r²SCAN+rVV10 single point of a slab in our DFT code, 2 runs (96 to 108 atoms): 104 to 114 s each on 16 vCPUs (AMD EPYC, Intel Xeon)."]}